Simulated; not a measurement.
{"material": "R-3m BaTiF₆(11-20) on P-3m1 Ge₂Sb₂Te₅(0001)", "family": "junctions of semiconductors and insulators", "design": {"substrate": "Ge2Sb2Te5", "film": "BaTiF6", "fit": 1}, "method": "One abrupt interface between two stoichiometric slabs in vacuum, at 0 K, with the film strained to the substrate. Indices are on the axes of each space group's standard setting. Each crystal was relaxed beforehand in r²SCAN+rVV10 in VASP. The learned potential PET-MAD ranked its faces and endings, and with D3 chose the arrangement, and but for magnetic metals and some other magnets set the film's thinning and inner displacements and each slab's far face, which DFT holds as they are. r²SCAN+rVV10 in our DFT code (PAW, 480 eV, dipole correction) relaxed up to 6 Å on each side of the interface, and the same atoms of each slab alone, for up to three pairs of endings. The values are those of the pair with the highest work of separation less the cost of its two cuts, which is the potential's less what the bare slabs gain in DFT. Band edges are those of the unstrained bulk crystals in HSE06, plus any spin–orbit shift from r²SCAN in VASP, lined up by the atoms' potentials in each slab's middle, and followed to the interface along any field there.", "check_against_measurements": {"summary": "The valence offsets were compared with published measurements on 103 pairs, whatever face was measured, and the conduction offsets on 40, many of them derived from measured gaps. They were 0.91 and 0.93 eV off (root mean square). Half of the valence offsets were within 0.38 eV, but 19 missed by over 1 eV, and the worst by 3.9 eV. Sorted afterwards, those with a face that is said to be made neutral by a partly filled plane, or with a warning of a field, did no better than predicting no change, and those with a gap of over 6 eV were about 1.2 eV off. The work and the dipole are unchecked. About a fifth of the library was added after this comparison: most of its magnets, ordered alloys and semimetals, every crystal of over 24 atoms, and those with Pr, Nd or a noble gas.", "properties": {"valence offset": {"bar": "missed, with a mean error in a change of 0.92 eV, against a bar of 0.35 and 1.76 for predicting no change", "least_change_taken_as_resolved": "0.95 eV"}, "conduction offset": {"bar": "missed, with a mean error in a change of 0.70 eV, against a bar of 0.35 and 1.42 for predicting no change", "least_change_taken_as_resolved": "0.95 eV"}}}, "warnings": ["Spin–orbit coupling may close or invert Ge₂Sb₂Te₅'s gap, which these edges don't allow for, so they may be out by a few tenths of an eV.", "Ge₂Sb₂Te₅ is a small ordered cell, which stands for a crystal whose mixed atoms are usually disordered. Its gap and band edges may differ from a random one's by a few tenths of an eV.", "Nothing tests how far the two crystals would react in time, or whether this interface could be grown. Other faces, endings or oxygen contents can give very different values."], "substrate": {"formula": "Ge2Sb2Te5", "space_group": "P-3m1", "lattice_lengths_A": [4.243, 4.243, 17.33], "face": "(0001)", "cells_in_the_ending": 1, "outer_planes_before_relaxing": "Te, Sb at 1.7 Å", "on_the_relaxed_bare_face": "each element's outermost atom lies at a depth of 0.0 Å for Te, 1.7 Å for Sb and 5.4 Å for Ge", "hse06_gap_eV": 0.33, "r2scan_rvv10_gap_without_spin_orbit_coupling_eV": 0.37, "spin_orbit_coupling_included": true, "bare_ionisation_energy_eV": 4.65, "bare_electron_affinity_eV": 4.32}, "film": {"formula": "BaTiF6", "space_group": "R-3m", "lattice_lengths_A": [7.346, 7.346, 7.177], "face": "(11-20)", "cells_in_the_ending": 1, "outer_planes_before_relaxing": "F₂, BaTiF₂ at 1.3 Å, F₂ at 2.6 Å", "on_the_relaxed_bare_face": "each element's outermost atom lies at a depth of 0.0 Å for F, 1.2 Å for Ti and 1.4 Å for Ba", "note": "The lattice lengths are the unstrained crystal's, and the bare levels the strained film's.", "hse06_gap_eV": 6.64, "r2scan_rvv10_gap_without_spin_orbit_coupling_eV": 4.98, "spin_orbit_coupling_included": true, "bare_ionisation_energy_eV": 10.61, "bare_electron_affinity_eV": 3.97}, "fit": "3 cells of BaTiF₆(11-20) on 6 of Ge₂Sb₂Te₅(0001), with [0001] along [1-100], in 93.6 Å² and 228 atoms; the film is strained by +2.4% and +0.1% in the plane and −0.3% along its normal", "values": {"valence_offset_eV": -5.87, "conduction_offset_eV": 0.43, "work_of_separation_J_per_m2": 0.19, "shortest_distance_across_A": 3.07, "interface_dipole_eV": 0.08, "alignment": "straddling (type I), with the lower conduction edge in Ge₂Sb₂Te₅ and the higher valence edge in Ge₂Sb₂Te₅"}, "standard_errors": {}, "definitions": {"valence_offset_eV": "The film's valence edge less the substrate's.", "conduction_offset_eV": "The film's conduction edge less the substrate's.", "work_of_separation_J_per_m2": "The energy to part the interface into two relaxed slabs, with the film still strained.", "shortest_distance_across_A": "The shortest distance between an atom of the substrate and one of the film.", "interface_dipole_eV": "How far joining raises the film's levels against the substrate's, from where a common vacuum level puts them."}, "search": ["the learned potential PET-MAD, with D3's dispersion, relaxed 32 placings, and has a work of separation of 0.26 J/m² for this one", "Ge₂Sb₂Te₅ ends, before relaxing and in one cell of its face, in Te, Sb at 1.7 Å", "BaTiF₆ ends, before relaxing and in one cell of its face, in F₂, BaTiF₂ at 1.3 Å, F₂ at 2.6 Å"], "other_endings": [], "bonding": "shortest distance across 3.07 Å (F–Te, the film's atom first); contacts within 1.17 times their covalent radii and 0.7 Å of both atoms' shortest: none", "structure": {"cell_A": [[0.0, 7.35, 0.0], [-12.73, 0.0, 0.0], [0.0, 0.0, 64.8]], "symbols": "Te Sb Te Ge Te Ge Te Sb Te Te Sb Te Ge Te Ge Te Sb Te Te Sb Te Ge Te Ge Te Sb Te Te Sb Te Ge Te Ge Te Sb Te Te Sb Te Ge Te Ge Te Sb Te Te Sb Te Ge Te Ge Te Sb Te Te Sb Te Ge Te Ge Te Sb Te Te Sb Te Ge Te Ge Te Sb Te Te Sb Te Ge Te Ge Te Sb Te Te Sb Te Ge Te Ge Te Sb Te Te Sb Te Ge Te Ge Te Sb Te Te Sb Te Ge Te Ge Te Sb Te F F Ba Ti F F F F F F Ba Ti F F F F F F Ba Ti F F F F F F Ba Ti F F F F F F Ba Ti F F F F F F Ba Ti F F F F F F Ba Ti F F F F F F Ba Ti F F F F F F Ba Ti F F F F F F Ba Ti F F F F F F Ba Ti F F F F F F Ba Ti F F F F F F Ba Ti F F F F F F Ba Ti F F F F F F Ba Ti F F F F", "substrate_atoms": 108, "positions_from_the_learned_potential_A": [[-6.36, 1.23, 6.57], [-8.48, 0.0, 8.28], [-8.48, 2.45, 10.29], [-6.36, 1.22, 11.95], [-8.49, -0.0, 13.67], [-8.49, 2.45, 15.39], [-6.36, 1.22, 17.05], [-8.49, -0.0, 19.08], [-8.49, 2.45, 20.78], [-6.36, 1.22, 23.89], [-8.49, -0.0, 25.6], [-8.49, 2.45, 27.63], [-6.36, 1.22, 29.28], [-8.49, -0.0, 31.0], [-8.49, 2.45, 32.72], [-6.37, 1.23, 34.36], [-8.5, 0.0, 36.4], [-8.47, 2.48, 38.06], [-8.48, 4.9, 6.57], [-10.6, 3.68, 8.28], [-10.61, 6.13, 10.29], [-8.49, 4.9, 11.95], [-10.61, 3.67, 13.67], [-10.61, 6.12, 15.39], [-8.49, 4.9, 17.05], [-10.61, 3.67, 19.08], [-10.61, 6.12, 20.78], [-8.49, 4.9, 23.89], [-10.61, 3.67, 25.6], [-10.61, 6.12, 27.63], [-8.49, 4.9, 29.28], [-10.61, 3.67, 31.0], [-10.61, 6.12, 32.72], [-8.49, 4.91, 34.37], [-10.6, 3.68, 36.39], [-10.63, 6.14, 38.12], [-2.12, 1.23, 6.57], [-4.24, 0.0, 8.28], [-4.24, 2.45, 10.29], [-2.12, 1.22, 11.95], [-4.24, -0.0, 13.67], [-4.24, 2.45, 15.39], [-2.12, 1.22, 17.05], [-4.24, -0.0, 19.08], [-4.24, 2.45, 20.78], [-2.12, 1.22, 23.89], [-4.24, -0.0, 25.6], [-4.24, 2.45, 27.63], [-2.12, 1.22, 29.28], [-4.24, -0.0, 31.0], [-4.24, 2.45, 32.72], [-2.13, 1.22, 34.36], [-4.24, 7.34, 36.4], [-4.23, 2.46, 38.07], [-4.24, 4.9, 6.57], [-6.36, 3.68, 8.28], [-6.36, 6.13, 10.29], [-4.24, 4.9, 11.95], [-6.36, 3.67, 13.67], [-6.36, 6.12, 15.39], [-4.24, 4.9, 17.05], [-6.36, 3.67, 19.08], [-6.36, 6.12, 20.78], [-4.24, 4.9, 23.89], [-6.36, 3.67, 25.6], [-6.36, 6.12, 27.63], [-4.24, 4.9, 29.28], [-6.36, 3.67, 31.0], [-6.36, 6.12, 32.72], [-4.23, 4.91, 34.36], [-6.38, 3.68, 36.37], [-6.38, 6.13, 38.11], [-10.6, 1.23, 6.57], [-12.72, 0.0, 8.28], [-12.73, 2.45, 10.29], [-10.61, 1.22, 11.95], [0.0, 0.0, 13.67], [0.0, 2.45, 15.39], [-10.61, 1.22, 17.05], [0.0, 0.0, 19.08], [0.0, 2.45, 20.78], [-10.61, 1.22, 23.89], [0.0, 0.0, 25.6], [0.0, 2.45, 27.63], [-10.61, 1.22, 29.28], [0.0, 0.0, 31.0], [0.0, 2.45, 32.72], [-10.62, 1.23, 34.37], [-0.01, 7.34, 36.42], [-0.0, 2.44, 38.09], [-12.73, 4.9, 6.57], [-2.12, 3.68, 8.28], [-2.12, 6.13, 10.29], [0.0, 4.9, 11.95], [-2.12, 3.67, 13.67], [-2.12, 6.12, 15.39], [0.0, 4.9, 17.05], [-2.12, 3.67, 19.08], [-2.12, 6.12, 20.78], [0.0, 4.9, 23.89], [-2.12, 3.67, 25.6], [-2.12, 6.12, 27.63], [0.0, 4.9, 29.28], [-2.12, 3.67, 31.0], [-2.12, 6.12, 32.72], [-12.73, 4.9, 34.34], [-2.14, 3.68, 36.38], [-2.16, 6.11, 38.08], [-5.49, 2.09, 58.23], [-4.28, 6.92, 58.23], [-0.65, 2.05, 56.84], [-4.89, 0.83, 57.04], [-6.48, 7.15, 57.03], [-3.3, 1.86, 57.03], [-4.2, 7.05, 55.67], [-5.57, 1.96, 55.67], [-7.77, 6.86, 54.55], [-2.01, 2.16, 54.55], [-2.77, 6.96, 53.27], [-2.77, 3.28, 53.27], [-4.24, 2.12, 53.27], [-5.54, 6.89, 53.27], [-2.05, 2.14, 51.97], [-7.74, 6.87, 51.97], [-5.61, 1.97, 50.91], [-4.16, 7.04, 50.91], [-0.64, 2.06, 49.61], [-4.89, 0.83, 49.61], [-6.36, 7.02, 49.61], [-3.42, 1.99, 49.61], [-4.17, 7.04, 48.31], [-5.62, 1.97, 48.31], [-7.73, 6.87, 47.25], [-2.04, 2.14, 47.25], [-2.76, 6.95, 45.92], [-2.77, 3.28, 45.98], [-4.28, 2.19, 45.93], [-5.5, 6.83, 45.91], [-2.07, 2.12, 44.66], [-7.71, 6.9, 44.67], [-5.59, 1.92, 43.49], [-4.15, 7.04, 43.42], [-4.89, 4.47, 42.44], [-4.9, 0.83, 42.11], [-6.43, 7.06, 42.1], [-3.35, 1.94, 42.09], [-4.25, 7.02, 40.82], [-5.6, 2.07, 40.94], [-9.74, 4.54, 58.23], [-8.53, 2.02, 58.23], [-4.89, 4.5, 56.84], [-9.13, 3.28, 57.04], [-10.73, 2.25, 57.03], [-7.54, 4.31, 57.03], [-8.45, 2.15, 55.67], [-9.82, 4.41, 55.67], [-12.01, 1.96, 54.55], [-6.25, 4.61, 54.55], [-7.01, 2.06, 53.27], [-7.01, 5.73, 53.27], [-8.48, 4.57, 53.27], [-9.78, 1.99, 53.27], [-6.29, 4.59, 51.97], [-11.98, 1.97, 51.97], [-9.86, 4.42, 50.91], [-8.4, 2.14, 50.91], [-4.89, 4.51, 49.61], [-9.13, 3.28, 49.61], [-10.6, 2.12, 49.61], [-7.66, 4.44, 49.61], [-8.41, 2.14, 48.31], [-9.86, 4.42, 48.31], [-11.98, 1.97, 47.25], [-6.28, 4.59, 47.25], [-7.02, 2.05, 45.94], [-7.0, 5.73, 45.98], [-8.52, 4.65, 45.91], [-9.76, 1.95, 45.94], [-6.29, 4.58, 44.66], [-11.98, 1.99, 44.66], [-9.83, 4.41, 43.46], [-8.5, 2.12, 43.55], [-9.09, 6.88, 42.45], [-9.15, 3.22, 42.16], [-10.78, 2.28, 42.11], [-7.54, 4.23, 42.15], [-8.55, 1.87, 41.04], [-9.67, 4.43, 40.86], [-1.25, 6.99, 58.23], [-0.04, 4.47, 58.23], [-9.13, 6.95, 56.84], [-0.65, 5.73, 57.04], [-2.24, 4.7, 57.03], [-11.78, 6.76, 57.03], [-12.69, 4.6, 55.67], [-1.33, 6.86, 55.67], [-3.53, 4.41, 54.55], [-10.49, 7.06, 54.55], [-11.25, 4.51, 53.27], [-11.25, 0.83, 53.27], [-12.72, 7.02, 53.27], [-1.3, 4.44, 53.27], [-10.53, 7.04, 51.97], [-3.49, 4.42, 51.97], [-1.37, 6.87, 50.91], [-12.65, 4.59, 50.91], [-9.13, 6.96, 49.61], [-0.65, 5.73, 49.61], [-2.12, 4.57, 49.61], [-11.91, 6.89, 49.61], [-12.65, 4.59, 48.31], [-1.37, 6.87, 48.31], [-3.49, 4.42, 47.25], [-10.52, 7.04, 47.25], [-11.25, 4.5, 45.93], [-11.25, 0.83, 45.98], [-0.02, 7.07, 45.93], [-1.26, 4.38, 45.91], [-10.53, 7.03, 44.66], [-3.48, 4.43, 44.66], [-1.26, 6.91, 43.48], [-12.73, 4.59, 43.44], [-0.68, 2.09, 42.43], [-0.63, 5.77, 42.11], [-2.27, 4.84, 42.07], [-11.71, 6.69, 42.1], [-0.09, 4.54, 40.84], [-1.17, 7.12, 40.94]], "relaxed_positions_A": [[-6.36, 1.23, 6.57], [-8.48, 0.0, 8.28], [-8.48, 2.45, 10.29], [-6.36, 1.22, 11.95], [-8.49, 0.0, 13.67], [-8.49, 2.45, 15.39], [-6.36, 1.22, 17.05], [-8.49, 0.0, 19.08], [-8.49, 2.45, 20.78], [-6.36, 1.22, 23.89], [-8.49, 0.0, 25.6], [-8.49, 2.45, 27.63], [-6.36, 1.22, 29.28], [-8.49, 0.0, 31.0], [-8.49, 2.45, 32.72], [-6.37, 1.23, 34.4], [-8.5, 0.02, 36.42], [-8.47, 2.5, 38.07], [-8.48, 4.9, 6.57], [-10.6, 3.68, 8.28], [-10.61, 6.13, 10.29], [-8.49, 4.9, 11.95], [-10.61, 3.67, 13.67], [-10.61, 6.12, 15.39], [-8.49, 4.9, 17.05], [-10.61, 3.67, 19.08], [-10.61, 6.12, 20.78], [-8.49, 4.9, 23.89], [-10.61, 3.67, 25.6], [-10.61, 6.12, 27.63], [-8.49, 4.9, 29.28], [-10.61, 3.67, 31.0], [-10.61, 6.12, 32.72], [-8.49, 4.9, 34.41], [-10.59, 3.69, 36.41], [-10.61, 6.17, 38.15], [-2.12, 1.23, 6.57], [-4.24, 0.0, 8.28], [-4.24, 2.45, 10.29], [-2.12, 1.22, 11.95], [-4.24, 0.0, 13.67], [-4.24, 2.45, 15.39], [-2.12, 1.22, 17.05], [-4.24, 0.0, 19.08], [-4.24, 2.45, 20.78], [-2.12, 1.22, 23.89], [-4.24, 0.0, 25.6], [-4.24, 2.45, 27.63], [-2.12, 1.22, 29.28], [-4.24, 0.0, 31.0], [-4.24, 2.45, 32.72], [-2.13, 1.22, 34.4], [-4.23, 7.35, 36.42], [-4.21, 2.49, 38.11], [-4.24, 4.9, 6.57], [-6.36, 3.68, 8.28], [-6.36, 6.13, 10.29], [-4.24, 4.9, 11.95], [-6.36, 3.67, 13.67], [-6.36, 6.12, 15.39], [-4.24, 4.9, 17.05], [-6.36, 3.67, 19.08], [-6.36, 6.12, 20.78], [-4.24, 4.9, 23.89], [-6.36, 3.67, 25.6], [-6.36, 6.12, 27.63], [-4.24, 4.9, 29.28], [-6.36, 3.67, 31.0], [-6.36, 6.12, 32.72], [-4.23, 4.91, 34.4], [-6.36, 3.7, 36.4], [-6.38, 6.14, 38.15], [-10.6, 1.23, 6.57], [-12.72, 0.0, 8.28], [-12.73, 2.45, 10.29], [-10.61, 1.22, 11.95], [0.0, 0.0, 13.67], [0.0, 2.45, 15.39], [-10.61, 1.22, 17.05], [0.0, 0.0, 19.08], [0.0, 2.45, 20.78], [-10.61, 1.22, 23.89], [0.0, 0.0, 25.6], [0.0, 2.45, 27.63], [-10.61, 1.22, 29.28], [0.0, 0.0, 31.0], [0.0, 2.45, 32.72], [-10.61, 1.24, 34.42], [-0.01, 7.36, 36.44], [-0.0, 2.45, 38.14], [-12.73, 4.9, 6.57], [-2.12, 3.68, 8.28], [-2.12, 6.13, 10.29], [0.0, 4.9, 11.95], [-2.12, 3.67, 13.67], [-2.12, 6.12, 15.39], [0.0, 4.9, 17.05], [-2.12, 3.67, 19.08], [-2.12, 6.12, 20.78], [0.0, 4.9, 23.89], [-2.12, 3.67, 25.6], [-2.12, 6.12, 27.63], [0.0, 4.9, 29.28], [-2.12, 3.67, 31.0], [-2.12, 6.12, 32.72], [-12.72, 4.91, 34.38], [-2.13, 3.69, 36.41], [-2.14, 6.11, 38.11], [-5.49, 2.09, 58.19], [-4.28, 6.92, 58.19], [-0.65, 2.05, 56.8], [-4.89, 0.83, 57.0], [-6.48, 7.14, 56.99], [-3.3, 1.86, 56.99], [-4.21, 7.04, 55.63], [-5.57, 1.96, 55.63], [-7.77, 6.85, 54.51], [-2.01, 2.16, 54.51], [-2.77, 6.95, 53.23], [-2.77, 3.28, 53.23], [-4.24, 2.12, 53.23], [-5.54, 6.89, 53.23], [-2.05, 2.14, 51.93], [-7.74, 6.86, 51.93], [-5.61, 1.97, 50.87], [-4.16, 7.04, 50.87], [-0.64, 2.05, 49.57], [-4.89, 0.83, 49.57], [-6.36, 7.02, 49.57], [-3.42, 1.99, 49.57], [-4.17, 7.04, 48.27], [-5.62, 1.97, 48.27], [-7.74, 6.87, 47.21], [-2.04, 2.14, 47.21], [-2.76, 6.96, 45.84], [-2.77, 3.28, 45.93], [-4.27, 2.17, 45.91], [-5.51, 6.84, 45.9], [-2.05, 2.14, 44.62], [-7.74, 6.87, 44.63], [-5.59, 1.93, 43.53], [-4.16, 7.05, 43.48], [-4.9, 4.5, 42.34], [-4.9, 0.83, 42.13], [-6.43, 7.06, 42.16], [-3.36, 1.95, 42.12], [-4.24, 6.99, 40.91], [-5.63, 2.07, 40.99], [-9.74, 4.54, 58.19], [-8.53, 2.02, 58.19], [-4.89, 4.5, 56.8], [-9.13, 3.28, 57.0], [-10.73, 2.24, 56.99], [-7.54, 4.31, 56.99], [-8.45, 2.14, 55.63], [-9.82, 4.41, 55.63], [-12.01, 1.95, 54.51], [-6.25, 4.61, 54.51], [-7.01, 2.05, 53.23], [-7.01, 5.73, 53.23], [-8.48, 4.57, 53.23], [-9.78, 1.99, 53.23], [-6.29, 4.59, 51.93], [-11.98, 1.97, 51.93], [-9.86, 4.42, 50.87], [-8.4, 2.14, 50.87], [-4.89, 4.5, 49.57], [-9.13, 3.28, 49.57], [-10.6, 2.12, 49.57], [-7.66, 4.44, 49.57], [-8.41, 2.14, 48.27], [-9.86, 4.42, 48.27], [-11.98, 1.97, 47.21], [-6.28, 4.59, 47.21], [-7.01, 2.05, 45.86], [-7.01, 5.73, 45.93], [-8.51, 4.62, 45.9], [-9.77, 1.95, 45.93], [-6.27, 4.59, 44.63], [-12.0, 1.97, 44.63], [-9.83, 4.39, 43.5], [-8.5, 2.12, 43.58], [-9.1, 6.86, 42.35], [-9.14, 3.21, 42.18], [-10.76, 2.25, 42.15], [-7.55, 4.24, 42.18], [-8.51, 1.87, 41.08], [-9.71, 4.43, 40.93], [-1.25, 6.99, 58.19], [-0.04, 4.47, 58.19], [-9.13, 6.95, 56.8], [-0.65, 5.72, 57.0], [-2.24, 4.69, 56.99], [-11.78, 6.76, 56.99], [-12.69, 4.59, 55.63], [-1.33, 6.86, 55.63], [-3.53, 4.4, 54.51], [-10.49, 7.06, 54.51], [-11.25, 4.5, 53.23], [-11.26, 0.83, 53.23], [-12.72, 7.02, 53.23], [-1.3, 4.44, 53.23], [-10.53, 7.04, 51.93], [-3.49, 4.42, 51.93], [-1.37, 6.87, 50.87], [-12.65, 4.59, 50.87], [-9.13, 6.95, 49.57], [-0.65, 5.73, 49.57], [-2.12, 4.57, 49.57], [-11.91, 6.89, 49.57], [-12.66, 4.59, 48.27], [-1.37, 6.86, 48.27], [-3.49, 4.42, 47.21], [-10.53, 7.04, 47.21], [-11.26, 4.5, 45.85], [-11.25, 0.83, 45.93], [-0.02, 7.06, 45.92], [-1.27, 4.39, 45.9], [-10.51, 7.04, 44.63], [-3.5, 4.42, 44.62], [-1.28, 6.91, 43.51], [-12.72, 4.6, 43.48], [-0.67, 2.12, 42.33], [-0.63, 5.78, 42.13], [-2.25, 4.79, 42.11], [-11.73, 6.73, 42.15], [-0.05, 4.54, 40.91], [-1.21, 7.12, 40.99]], "largest_force_eV_per_A": 0.031}, "notes_on_the_results": {"warnings": ["Alone, the slab of BaTiF₆ carries a field, by which its bare levels were moved 0.13 eV."]}, "run_times": ["structure search with the learned potential PET-MAD and D3 (228 atoms): 418 s on 16 vCPUs (AMD EPYC).", "r²SCAN+rVV10 potentials and edges of a bulk crystal in our DFT code, 2 runs (8 to 9 atoms): 5 to 9 s each on 16 vCPUs (AMD EPYC).", "HSE06 band edges of a bulk crystal in our DFT code, 2 runs (8 to 9 atoms): 7 to 17 s each on 16 vCPUs (AMD EPYC).", "r²SCAN+rVV10 relaxation of a slab in our DFT code, 3 runs (108 to 228 atoms): 66 to 1,030 s each on 16 vCPUs (AMD EPYC).", "r²SCAN+rVV10 single point of a slab in our DFT code, 3 runs (108 to 228 atoms): 83 to 1,142 s each on 16 vCPUs (AMD EPYC, Intel Xeon)."]}